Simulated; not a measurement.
{"formula": "Hf5NbRu6", "space_group": "Immm", "property": "plasma frequency and Fermi velocity", "method": {"name": "r²SCAN", "program": "The DFT code and BoltzTraP2 26.3.1", "known_error": "In our tests on 28 metals, its plasma frequencies missed the measured ones by 13% in the median and were mostly too high, most of all in the magnets Fe and FeSn, at 1.7 and 2.6 times the measured."}, "notes": ["BoltzTraP2 interpolated the bands from 1178 irreducible k-points. The sums over the Fermi surface are at 300 K, without spin–orbit coupling. The plasma frequency is Drude's, unscreened. All electrons are taken to have one mean free path λ, which isn't calculated. Correlations that make electrons heavier are left out."], "structure": {"cell": {"a": 4.549, "b": 6.436, "c": 13.639}, "sites": [["Hf", "2a", 0, 0, 0], ["Hf", "4i", 0, 0, 0.3343], ["Hf", "4j", 0.5, 0, 0.167], ["Nb", "2d", 0.5, 0, 0.5], ["Ru", "4h", 0, 0.2475, 0.5], ["Ru", "8l", 0, 0.2514, 0.1653]], "relaxed_in": "r²SCAN", "starting_structure": "a guess, made by putting other elements into another crystal's structure, and relaxing or resizing it with learned potentials"}, "values": {"plasma_frequency_eV": 4.03, "rms_fermi_velocity_1e5_m_per_s": 5.29, "resistivity_times_mean_free_path_1e-16_ohm_m2": 18.3, "lowest_plasma_frequency_eV": 3.83, "highest_plasma_frequency_eV": 4.34, "resistivity_times_mean_free_path_along_best_axis_1e-16_ohm_m2": 16.3, "resistivity_times_mean_free_path_along_worst_axis_1e-16_ohm_m2": 20.0}, "ground_state": {"method": "r²SCAN", "program": "dft", "energy_above_hull_meV_per_atom": 18, "magnetic_order": "none"}, "notes_on_the_results": {"notes": ["The plasma frequency is 4.34 eV along b, 3.89 along c and 3.83 along a, with a root mean square of 4.03. On their own k-mesh, these sums have 0.37 states per eV and atom at the Fermi level.", "The resistivity times λ is 16.3 × 10⁻¹⁶ Ω m² along b, 19.0 along c and 20.0 along a, with a harmonic mean of 18.3."]}, "run_times": {"this_property": ["r²SCAN single point with band energies, 8 runs (12 atoms, 240 k-points): from 13 s (bands at 188 k-points) to 48 s (bands at 320 k-points) on 16 vCPUs, summing to 3.2 min.", "BoltzTraP2, band interpolation and Boltzmann transport, 4 runs (12 atoms): from 6 s (11 bands, 77 irreducible k-points) to 14 s (11 bands, 1,178 irreducible k-points) on 4 vCPUs (Intel Xeon), summing to 37 s.", "Together these used 53 vCPU-minutes."]}}